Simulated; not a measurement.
{"formula": "K3WS4", "space_group": "Pnma", "property": "orbital make-up of the electronic states", "method": {"name": "r²SCAN+rVV10, with Löwdin's projections of the states", "program": "our DFT code", "known_error": "In our tests on 61 crystals, our DFT code and VASP agreed within 0.05 eV on a centre and 1 point on a share nine times in ten, but another choice of orbitals often changes a share by 10 to 60% of itself, and typically moves a centre by 0.1 eV, or by 0.3 for an early metal's d and 0.7 for a metal's p."}, "notes": ["Our DFT code projects the states on free atoms' orbitals, made orthogonal by Löwdin's method, and our own script averages over energy, so counts and shares are approximate.", "A shell's centre is the mean energy of the middle 80% of its filled states, over all its element's atoms, and its marks are the means around their 10% and 90% points. Its count includes its share of the bonds, so a formally empty shell has one too.", "Energies are from the valence-band top, and states are counted down to −17 eV. A shell may have gaps between its marks, so its centre is a mean and needn't be a level. Weight in a distant band can pull a mark far out, and the centre too.", "The shares of the highest filled and the lowest empty state are means over any states that are degenerate with them. Those within 0.3 eV can differ, since a flatter band nearby can outweigh that state.", "The rest of the states lies in shells that aren't named, such as most elements' outer s, or in no orbital, as between the atoms. Most metals' empty p shells aren't projected on, so their neighbours' counts and shares take in part of that weight.", "These states are calculated without spin–orbit coupling, which would split W 5d.", "The remaining notes are on the crystal's structure and ground state.", "The magnetic orders were compared without spin–orbit coupling, which is strong on W, and can change which is lowest.", "r²SCAN+rVV10 can choose the wrong magnetic order, or give one to a crystal that really has none."], "caution": "The crystal's structure or ground state is in some doubt; see the notes after the results.", "structure": {"cell": {"a": 9.159, "b": 10.481, "c": 9.324}, "sites": [["K", "4c", 0.1354, 0.25, 0.0789], ["K", "8d", 0.0521, 0.544, 0.2921], ["W", "4c", 0.2169, 0.25, 0.5144], ["S", "4c", 0.1978, 0.25, 0.7537], ["S", "4c", 0.4957, 0.25, 0.0902], ["S", "8d", 0.1687, 0.5696, 0.9544]], "relaxed_in": "r²SCAN+rVV10", "starting_structure": "a guess, made by putting other elements into another crystal's structure, and relaxing or resizing it with learned potentials"}, "values": {"filled_shells": {"K 3p": {"electrons_per_atom": 6.0, "centre_eV": -15.04, "lower_mark_eV": -15.3, "upper_mark_eV": -14.7}, "W 5d": {"electrons_per_atom": 4.7, "centre_eV": null, "lower_mark_eV": null, "upper_mark_eV": -1.6}, "S 3p": {"electrons_per_atom": 4.8, "centre_eV": -3.88, "lower_mark_eV": -5.2, "upper_mark_eV": -2.6}}, "shares_within_0.3_eV_of_the_valence_band_top_percent": {"W 5d": 52, "S 3p": 38, "the rest": 10}, "shares_within_0.3_eV_of_the_conduction_band_bottom_percent": {"W 5d": 55, "S 3p": 34, "the rest": 10}, "shares_of_the_highest_filled_state_percent": {"W 5d": 51, "S 3p": 42, "the rest": 7}, "shares_of_the_lowest_empty_state_percent": {"W 5d": 57, "S 3p": 31, "the rest": 12}}, "ground_state": {"method": "r²SCAN+rVV10", "program": "our DFT code", "energy_above_hull_meV_per_atom": 0, "magnetic_order": "antiferromagnetic"}, "notes_on_the_results": {"notes": ["Part of W 5d lies far down, among the s bands, which pull its lower mark down to −9.2 eV, and can pull its centre too, which comes out at −4.67 eV, so neither is given as a value.", "The highest energy at which K 3p holds most of the states is −14.84 eV, and the next band begins 0.50 eV above that.", "The remaining notes are on the crystal's structure and ground state.", "Calculated moments can open a gap as narrow as this crystal's in one that is really a metal, as r²SCAN's do in TaSe₂, though a real gap may also be wider."]}, "run_times": {"this_property": ["Our DFT code, r²SCAN+rVV10 single point with density of states (32 atoms, 48 k-points, 6×6×6 k-mesh for the density of states, spin-polarised): 4.7 min on 16 vCPUs (AMD EPYC)."]}}